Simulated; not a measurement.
{"material": "R32 Ni₃Se₂(10-11) on I-42d MgSiAs₂(001)", "family": "metals on semiconductors and insulators", "design": {"substrate": "MgSiAs2", "film": "Ni3Se2", "fit": 1}, "method": "One abrupt interface between two stoichiometric slabs in vacuum, at 0 K, with the film strained to the substrate. Indices are on the axes of each space group's standard setting. Each crystal was relaxed beforehand in r²SCAN+rVV10 in VASP. The learned potential PET-MAD ranked its faces and endings, and with D3 chose the arrangement, and but for magnetic metals and some other magnets set the film's thinning and inner displacements and each slab's far face, which DFT holds as they are. r²SCAN+rVV10 in our DFT code (PAW, 480 eV, dipole correction) relaxed up to 6 Å on each side of the interface, and the same atoms of each slab alone, for up to three pairs of endings. The values are those of the pair with the highest work of separation less the cost of its two cuts, which is the potential's less what the bare slabs gain in DFT. Band edges are those of the unstrained bulk crystals in HSE06, plus any spin–orbit shift from r²SCAN in VASP, lined up by the atoms' potentials in each slab's middle, and followed to the interface along any field there.", "check_against_measurements": {"summary": "The barriers were compared with published measurements on 249 pairs, whatever face was measured and with a pair's two barriers related by its measured gap, and were 0.45 eV off for electrons and 0.53 for holes (root mean square), with the largest misses on wide gaps. Their differences between two substrates under one metal beat predicting none, though for electrons only narrowly without the gaps of over 5 eV, but those between two metals on one substrate didn't: they were 0.44 eV off against 0.38, though 70% of those measured at 0.2 eV or more had the right sign. The works were compared with those of 62 pairs, mostly from liquid drops on ceramics or glass and then raised by 28% (the median by which the solid metals' calculated surface energies exceed their liquids' measured surface tensions), and were 0.76 J/m² too high on average, most of all on nitrides, SiC and diamond, and their differences were worse than predicting none (1.04 against 0.54 J/m²). The dipole is unchecked. Where two metals' barriers were calculated to differ by 0.65 eV or more, the measured difference was typically a third of that, so a ranking of metals is the calculation's, and may not hold in real contacts. The 25 electron barriers that were calculated at 0.6 eV or less, with 1.5 eV or more for holes, were 0.5 eV too low on average. About a fifth of the library was added after this comparison: most of its magnets, ordered alloys and semimetals, every crystal of over 24 atoms, and those with Pr, Nd or a noble gas. Eleven electron barriers with those metals, seven of them Cr's, were then 0.77 eV off, or 0.43 without Cr on BN, which was 2.2 eV too low. Three more were stopped unfinished.", "properties": {"electron barrier": {"bar": "missed, with an error in a change of substrate of 0.63 eV, against a bar of 0.40 and 1.31 for predicting no change", "least_change_taken_as_resolved": "0.65 eV"}, "hole barrier": {"bar": "missed, with an error in a change of substrate of 0.80 eV, against a bar of 0.40 and 1.71 for predicting no change", "least_change_taken_as_resolved": "0.8 eV"}}, "failed": {"a barrier's change between two metals on one substrate": "an error of 0.44 eV, against a bar of 0.40 and 0.38 for predicting no change", "work of separation": "an error in a change of 1.04 J/m², against a bar of 0.45 and 0.54 for predicting no change"}}, "known_limit": "Against measurements of liquid metals on crystals with a gap, this method's works of separation did worse than predicting no change. They are those of ideal, clean faces, and can be many times the measured ones, above all on diamond, SiC and nitrides. Our DFT code often warns that a k-mesh, which is shifted off Γ, lacks the crystal's symmetry. For 107 bulk crystals with that warning, the HSE06 gaps were within 0.1 eV of VASP's. Its effect on the slabs is untested.", "warnings": ["Nothing tests how far the two crystals would react in time, or whether this interface could be grown. Other faces, endings or oxygen contents can give very different values."], "caution": "Some of these results are doubtful; see the notes after them.", "substrate": {"formula": "MgSiAs2", "space_group": "I-42d", "lattice_lengths_A": [5.901, 5.901, 10.67], "face": "(001)", "cells_in_the_ending": 1, "outer_planes_before_relaxing": "As, MgSi at 1.3 Å, As₂ at 2.7 Å (the cut goes through a plane of As₂, and leaves it partly filled, with As)", "on_the_relaxed_bare_face": "each element's outermost atom lies at a depth of 0.0 Å for As, 1.3 Å for Mg and 1.6 Å for Si", "hse06_gap_eV": 1.76, "r2scan_rvv10_gap_without_spin_orbit_coupling_eV": 1.47, "spin_orbit_coupling_included": true, "bare_ionisation_energy_eV": 5.83, "bare_electron_affinity_eV": 4.07}, "film": {"formula": "Ni3Se2", "space_group": "R32", "lattice_lengths_A": [5.96, 5.96, 7.173], "face": "(10-11)", "cells_in_the_ending": 1, "outer_planes_before_relaxing": "NiSe, Ni at 1.1 Å, NiSe at 2.1 Å", "on_the_relaxed_bare_face": "each element's outermost atom lies at a depth of 0.0 Å for Se and 0.3 Å for Ni", "note": "The lattice lengths are the unstrained crystal's, and the bare levels the strained film's.", "bare_work_function_eV": 4.64}, "fit": "2 cells of Ni₃Se₂(10-11) on 1 of MgSiAs₂(001), with [10-1-2] along [100], in 34.8 Å² and 66 atoms; the film is strained by +0.2% and −1.0% in the plane and +0.5% along its normal", "values": {"electron_barrier_eV": 1.26, "hole_barrier_eV": 0.5, "work_of_separation_J_per_m2": 1.27, "shortest_distance_across_A": 2.25, "interface_dipole_eV": -0.69}, "standard_errors": {}, "definitions": {"electron_barrier_eV": "The substrate's conduction edge less the Fermi level.", "hole_barrier_eV": "The Fermi level less the substrate's valence edge.", "work_of_separation_J_per_m2": "The energy to part the interface into two relaxed slabs, with the film still strained.", "shortest_distance_across_A": "The shortest distance between an atom of the substrate and one of the film.", "interface_dipole_eV": "How far joining raises the film's levels against the substrate's, from where a common vacuum level puts them."}, "search": ["the learned potential PET-MAD, with D3's dispersion, relaxed 64 placings, and has a work of separation of 1.43 J/m² for this one", "MgSiAs₂ ends, before relaxing and in one cell of its face, in As, MgSi at 1.3 Å, As₂ at 2.7 Å (the cut goes through a plane of As₂, and leaves it partly filled, with As)", "Ni₃Se₂ ends, before relaxing and in one cell of its face, in NiSe, Ni at 1.1 Å, NiSe at 2.1 Å", "Ni₃Se₂ is chiral, and the search may have laid it in either hand"], "other_endings": [], "bonding": "shortest distance across 2.25 Å (Ni–Si, the film's atom first); contacts within 1.17 times their covalent radii and 0.7 Å of both atoms' shortest: Ni–Si 2.9 per nm² at 2.25 Å, Ni–As 2.9 per nm² at 2.26 Å, Se–As 2.9 per nm² at 2.49 Å, Ni–Mg 5.7 per nm² at 2.82 Å, Se–Mg 2.9 per nm² at 2.89 Å", "structure": {"cell_A": [[5.901, 0.0, 0.0], [0.0, 5.901, 0.0], [0.0, 0.0, 50.4]], "symbols": "As Mg Si As As Mg Si As As Mg Si As As Mg Si As As Mg Si As As Mg Si As As Mg Si As As Mg Si As As Mg Si As Se Ni Ni Ni Se Se Ni Ni Ni Se Se Ni Ni Ni Se Se Ni Ni Ni Se Se Ni Ni Ni Se Se Ni Ni Ni Se", "substrate_atoms": 36, "positions_from_the_learned_potential_A": [[1.15, 3.68, 7.42], [0.34, 5.65, 8.84], [2.47, 3.3, 9.12], [1.7, 1.44, 10.28], [4.2, 4.5, 10.18], [5.84, 2.93, 11.53], [2.97, 0.0, 11.65], [4.43, 1.27, 12.96], [1.45, 4.61, 12.91], [2.95, 2.95, 14.27], [0.0, 0.0, 14.27], [4.64, 4.43, 15.6], [1.26, 1.48, 15.6], [2.95, 0.0, 16.93], [0.0, 2.95, 16.93], [1.48, 4.21, 18.27], [4.43, 1.69, 18.27], [0.0, 0.0, 19.6], [2.95, 2.95, 19.6], [1.69, 1.48, 20.93], [4.21, 4.43, 20.93], [0.0, 2.95, 22.27], [2.95, 0.0, 22.27], [4.43, 1.26, 23.6], [1.48, 4.64, 23.6], [2.95, 2.95, 24.94], [0.0, 0.0, 24.94], [4.62, 4.42, 26.22], [1.29, 1.46, 26.29], [2.97, 5.83, 27.66], [5.87, 2.96, 27.55], [1.42, 4.15, 28.95], [4.53, 1.58, 28.9], [0.48, 0.39, 30.5], [2.88, 2.71, 30.21], [4.18, 4.63, 30.37], [5.68, 5.46, 42.98], [3.54, 4.63, 42.65], [1.28, 4.02, 41.82], [2.11, 1.89, 40.72], [2.74, 5.53, 40.69], [5.86, 5.55, 38.67], [3.6, 4.82, 38.64], [1.4, 4.06, 37.59], [2.14, 1.87, 36.54], [2.83, 5.55, 36.52], [0.01, 5.53, 34.49], [3.62, 4.81, 34.48], [1.47, 4.04, 33.36], [5.13, 4.74, 32.43], [2.84, 5.58, 32.32], [2.73, 2.51, 42.98], [0.59, 1.68, 42.65], [4.23, 1.07, 41.82], [5.06, 4.84, 40.72], [5.69, 2.58, 40.69], [2.91, 2.59, 38.67], [0.65, 1.87, 38.64], [4.35, 1.11, 37.59], [5.09, 4.81, 36.56], [5.79, 2.59, 36.49], [2.96, 2.58, 34.46], [0.73, 1.85, 34.4], [4.39, 1.1, 33.35], [2.17, 1.87, 32.16], [5.86, 2.56, 32.31]], "relaxed_positions_A": [[1.15, 3.68, 7.42], [0.34, 5.65, 8.84], [2.47, 3.3, 9.12], [1.7, 1.44, 10.28], [4.2, 4.5, 10.18], [5.84, 2.93, 11.53], [2.97, 0.0, 11.65], [4.43, 1.27, 12.96], [1.45, 4.61, 12.91], [2.95, 2.95, 14.27], [0.0, 0.0, 14.27], [4.64, 4.43, 15.6], [1.26, 1.48, 15.6], [2.95, 0.0, 16.93], [0.0, 2.95, 16.93], [1.48, 4.21, 18.27], [4.43, 1.69, 18.27], [0.0, 0.0, 19.6], [2.95, 2.95, 19.6], [1.69, 1.48, 20.93], [4.21, 4.43, 20.93], [0.0, 2.95, 22.27], [2.95, 0.0, 22.27], [4.43, 1.26, 23.6], [1.48, 4.64, 23.6], [2.95, 2.95, 24.94], [0.0, 0.0, 24.94], [4.63, 4.42, 26.22], [1.27, 1.47, 26.29], [2.96, 5.82, 27.61], [5.86, 2.97, 27.57], [1.43, 4.18, 28.95], [4.51, 1.58, 28.91], [0.48, 0.4, 30.48], [2.87, 2.73, 30.25], [4.18, 4.67, 30.5], [5.66, 5.45, 43.03], [3.52, 4.62, 42.7], [1.26, 4.01, 41.87], [2.1, 1.88, 40.77], [2.72, 5.52, 40.74], [5.84, 5.54, 38.72], [3.58, 4.81, 38.68], [1.38, 4.05, 37.64], [2.13, 1.87, 36.59], [2.82, 5.54, 36.56], [0.02, 5.52, 34.55], [3.63, 4.8, 34.5], [1.49, 4.01, 33.43], [5.22, 4.73, 32.5], [2.81, 5.58, 32.37], [2.71, 2.5, 43.03], [0.57, 1.67, 42.7], [4.21, 1.06, 41.87], [5.05, 4.83, 40.77], [5.67, 2.57, 40.74], [2.89, 2.58, 38.72], [0.63, 1.86, 38.68], [4.33, 1.1, 37.64], [5.07, 4.81, 36.61], [5.78, 2.58, 36.54], [2.97, 2.56, 34.5], [0.74, 1.84, 34.45], [4.4, 1.06, 33.37], [2.16, 1.86, 32.2], [5.88, 2.54, 32.36]], "largest_force_eV_per_A": 0.029}, "notes_on_the_results": {"warnings": ["MgSiAs₂'s bare levels, and so the dipole, are those of its partly filled plane, and may be far from a real surface's. So may the line-up, where the crystals hardly bond."]}, "run_times": ["structure search with the learned potential PET-MAD and D3 (66 atoms): 145 s on 16 vCPUs (AMD EPYC).", "r²SCAN+rVV10 potentials and edges of a bulk crystal in our DFT code (8 atoms): 14 s on 16 vCPUs (Intel Xeon).", "HSE06 band edges of a bulk crystal in our DFT code (8 atoms): 16 s on 16 vCPUs (AMD EPYC).", "r²SCAN+rVV10 relaxation of a slab in our DFT code, 3 runs (30 to 66 atoms): 50 to 485 s each on 16 vCPUs (Intel Xeon).", "r²SCAN+rVV10 single point of a slab in our DFT code, 3 runs (30 to 66 atoms): 48 to 399 s each on 16 vCPUs (Intel Xeon)."]}